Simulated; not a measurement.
{"formula": "Ta2NiTe6", "space_group": "C2/m", "property": "plasma frequency and Fermi velocity", "method": {"name": "r²SCAN+rVV10", "program": "The DFT code and BoltzTraP2 26.3.1", "known_error": "In our tests on 28 metals, its plasma frequencies missed the measured ones by 13% in the median and were mostly too high, most of all in the magnets Fe and FeSn, at 1.7 and 2.6 times the measured."}, "notes": ["BoltzTraP2 interpolated the bands from 663 irreducible k-points. The sums over the Fermi surface are at 300 K, without spin–orbit coupling. The plasma frequency is Drude's, unscreened. All electrons are taken to have one mean free path λ, which isn't calculated. Correlations that make electrons heavier are left out."], "structure": {"cell": {"a": 13.708, "b": 3.609, "c": 11.201, "beta": 118.3}, "sites": [["Ni", "2a", 0, 0, 0], ["Ta", "4i", 0.3275, 0, 0.7164], ["Te", "4i", -0.0017, 0, 0.2237], ["Te", "4i", 0.2068, 0, 0.1168], ["Te", "4i", 0.3386, 0, 0.4609]], "relaxed_in": "r²SCAN+rVV10", "starting_structure": "a guess, made by putting other elements into a structure that a learned potential had relaxed, and scaling its cell"}, "values": {"plasma_frequency_eV": 1.8, "rms_fermi_velocity_1e5_m_per_s": 3.41, "resistivity_times_mean_free_path_1e-16_ohm_m2": 55.9, "lowest_plasma_frequency_eV": 0.57, "highest_plasma_frequency_eV": 2.76, "resistivity_times_mean_free_path_along_best_axis_1e-16_ohm_m2": 25.7, "resistivity_times_mean_free_path_along_worst_axis_1e-16_ohm_m2": 351}, "ground_state": {"method": "r²SCAN+rVV10", "program": "dft", "energy_above_hull_meV_per_atom": 57, "magnetic_order": "none"}, "notes_on_the_results": {"notes": ["The plasma frequency is 2.76 eV along b, 1.31 at 10° from the normal to the ab plane and 0.57 at 10° from a, with a root mean square of 1.80. On their own k-mesh, these sums have 0.29 states per eV and atom at the Fermi level.", "The resistivity times λ is 25.7 × 10⁻¹⁶ Ω m² along b, 83.7 at 11° from the normal to the ab plane and 351 at 11° from a, with a harmonic mean of 55.9."]}, "run_times": {"this_property": ["r²SCAN+rVV10 single point with band energies, 5 runs (9 atoms, 225 k-points): from 16 s (bands at 111 k-points) to 25 s (bands at 320 k-points) on 16 vCPUs (AMD EPYC), summing to 1.7 min.", "BoltzTraP2, band interpolation and Boltzmann transport, 3 runs (9 atoms, 4 bands): from 3 s (111 irreducible k-points) to 5 s (663 irreducible k-points) on 4 vCPUs (AMD EPYC), summing to 11 s.", "Together these used 28 vCPU-minutes."]}}